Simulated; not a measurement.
{"formula": "Ba3TiIr2O9", "space_group": "P6_3/mmc", "property": "magnetic ground state among collinear orders", "method": {"name": "r²SCAN", "program": "The DFT code, and the DFT code for spin–orbit coupling, in r²SCAN's locally collinear form", "known_error": "On oxides and halides that come out as metals without a U in our tests, it told rightly whether a magnet has a net moment or is an antiferromagnet in 25 of 44, and gave moments to 32 of 38 that have no magnetic order. Its competing phases and elements may have used one too. Put on one zero, their energies agreed within 0.13 meV per atom in nine of ten, but about one magnetic run in fifty ended in another state."}, "notes": ["The moments are spins alone, and a site's is that within a sphere whose radius is about 0.4 of its atom's shortest bond. That holds only a third to three quarters of a 4d or 5d ion's spin.", "A label such as O1 counts that element's sites, in the structure's order.", "The values with spin–orbit coupling rest on a further run, with no atom moved and the spins started along c. All the others leave it out.", "Without a U, r²SCAN can turn an insulating oxide or halide with moments into a metal.", "The magnetic orders were compared without spin–orbit coupling, which is strong on Ir, and can change which is lowest.", "r²SCAN can give a metal moments that are too large, or that the real one lacks, and can choose the wrong order."], "caution": "Some of these results are doubtful; see the notes after them.", "values": {"magnetic_order": "ferromagnetic", "kind_of_order_is_decided_in_this_method": true, "net_moment_μB_per_formula_unit": 2.0, "magnetisation_T": 0.12, "site_moments_μB": {"Ti": -0.04, "Ir": 0.48, "O1": 0.07, "O2": 0.08}, "spin_polarisation_at_fermi_level_percent": -95, "whole_band_gap_of_the_insulating_spin_eV": 2.25, "with_spin_orbit": {"sizes_of_spin_moments_μB": {"Ir": 0.31}, "net_spin_moment_μB_per_formula_unit": 1.25}, "without_it_on_the_same_k_points": {"sizes_of_spin_moments_μB": {"Ir": 0.49}, "net_spin_moment_μB_per_formula_unit": 2.0}, "list_of_orders": [{"order": "parallel spins", "energy_meV_per_magnetic_atom": 0}, {"order": "spins opposed in 1/3 of the Ir–Ir pairs at 5.55 Å", "energy_meV_per_magnetic_atom": 7.4}, {"order": "spins opposed in all of the Ir–Ir pairs at 5.55 Å", "energy_meV_per_magnetic_atom": 8.4}, {"order": "spins opposed in 2/3 of the Ir–Ir pairs at 5.55 Å", "energy_meV_per_magnetic_atom": 16.5}]}, "structure": {"cell": {"a": 5.711, "c": 14.235}, "sites": [["Ba", "2b", 0, 0, 0.25], ["Ba", "4f", "1/3", "2/3", 0.0892], ["Ti", "2a", 0, 0, 0], ["Ir", "4f", "1/3", "2/3", 0.6569], ["O", "6h", 0.5125, 0.025, 0.25], ["O", "12k", 0.1642, 0.3284, 0.5785]], "relaxed_in": "r²SCAN", "starting_structure": "a guess, made by putting other elements into another crystal's structure, and relaxing or resizing it with learned potentials"}, "ground_state": {"method": "r²SCAN", "program": "The DFT code, and the DFT code for spin–orbit coupling, in r²SCAN's locally collinear form", "energy_above_hull_meV_per_atom": 0}, "notes_on_the_results": {"notes": ["By their coarse meshes of k-points, the list's energies can be several meV off.", "The polarisation is averaged over about 0.1 eV, and is negative since it favours the minority spin.", "This is the lowest state found from 14 collinear starts. The list's distances and energies, per Ir, are from rougher runs with fewer k-points, on the structure relaxed from parallel spins. With the two compared states relaxed and with the full k-points, the best other state lies 6.5 meV per Ir higher. The list leaves out further states, from +35 up.", "The Ir ions lie on a symmetry axis and, by a rough count from the net moment, may have their d level partly filled, and no run started from a Jahn–Teller distortion that alternates from ion to ion. So r²SCAN could have missed a gap that needs such a distortion, or an order of the orbitals or charges.", "The ground state's Fermi level lies about 0.5 eV below a gap of about 1.6 eV, with 4 holes between them for every 30 atoms. It is a half-metal, with its gap in the majority spin.", "Spin–orbit coupling takes the ground state's density of states at the Fermi level from 0.26 to 0.17 per eV per atom. The states vary steeply with energy near the Fermi level, so their average can be far from the density at that level itself.", "The run with the coupling was started afresh, and also from larger moments. The starts ended within 0.1 meV per atom of each other, and the first is given.", "With spin–orbit coupling, Ir's spin density can point many ways within each atom, and r²SCAN has no unique form for that. The run with it takes the locally collinear form, which follows the spin's direction at each point. The gap and Ir's spin can depend strongly on that choice, and on the code. The projected form, which is the DFT code's default and takes only the spin along one axis, tends to give narrower gaps, and the multicollinear form wider ones. None is known to be the most accurate.", "The integral of the spin density's size, whatever its direction, is 1.37 μB per formula unit with the coupling and 2.21 without it."]}}